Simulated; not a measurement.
{"formula": "Ba3SiO", "space_group": "Imma", "property": "Seebeck coefficient against doping and temperature", "of": {"carriers": "holes"}, "method": {"name": "Boltzmann equation at a constant relaxation time, on r²SCAN's bands with spin–orbit coupling and without rVV10", "program": "The DFT code and BoltzTraP2 26.3.1", "known_error": "In our tests on 18 doped crystals with gaps under 1 eV in r²SCAN, it missed 76 measured coefficients by 24 μV/K in the median, and nine in ten by under 100."}, "notes": ["BoltzTraP2 interpolated the bands from 138 k-points that symmetry leaves distinct, and misses further points near the edges by about 2 meV.", "Each mass is that of one parabolic band with as many holes and the same conductivity or Seebeck coefficient. Those are of the holes alone, and count the undoped crystal's own among them.", "The values without an axis are for grains of all orientations side by side.", "While one sign of carrier conducts, the coefficient depends on how the relaxation time changes with energy, and not on its length. The second set of values has scattering in proportion to the density of states, which in doped crystals missed measurements by more, nearly always falling short, and sometimes had the wrong sign.", "Doping only moves the Fermi level in the static crystal's bands, which is crude at 10²¹ per cm³. Phonon drag and polarons are left out, and whether the crystal can be so doped or so heated isn't calculated."], "caution": "Some of these results are doubtful; see the notes after them.", "structure": {"cell": {"a": 7.521, "b": 10.699, "c": 7.541}, "sites": [["Ba", "4e", 0, 0.25, 0.0781], ["Ba", "8g", 0.25, 0.5404, 0.25], ["Si", "4e", 0, 0.25, 0.5104], ["O", "4a", 0, 0, 0]], "relaxed_in": "r²SCAN+rVV10", "starting_structure": "a guess, made by putting other elements into another crystal's structure, and relaxing or resizing it with learned potentials"}, "values": {"net_doping_per_cm3": [1e+18, 1e+19, 1e+20, 1e+21], "seebeck_coefficient_microvolt_per_K": {"300 K": [355, 192, 93, 51], "600 K": [47, 240, 184, 97], "900 K": [4, 67, 232, 136]}, "seebeck_coefficient_with_scattering_by_density_of_states_microvolt_per_K": {"300 K": [275, 112, 9, 9], "600 K": [35, 138, 56, 12], "900 K": [-11, 19, 86, 23]}, "seebeck_coefficient_by_axis_microvolt_per_K": {"a": {"300 K": [377, 216, 99, 53], "600 K": [4, 237, 191, 100], "900 K": [-44, 23, 232, 139]}, "b": {"300 K": [358, 245, 133, 52], "600 K": [-53, 229, 226, 103], "900 K": [-15, 51, 259, 144]}, "c": {"300 K": [346, 171, 70, 47], "600 K": [148, 246, 154, 89], "900 K": [67, 120, 214, 127]}}, "conductivity_over_relaxation_time_1e18_per_ohm_m_s": {"300 K": [0.092, 0.81, 5.4, 35], "600 K": [0.46, 0.72, 4.8, 33], "900 K": [1.8, 1.8, 4.3, 30]}, "conductivity_over_relaxation_time_by_axis_1e18_per_ohm_m_s": {"a": {"300 K": [0.063, 0.6, 5.0, 32], "600 K": [0.42, 0.62, 4.3, 31], "900 K": [1.8, 1.8, 4.0, 28]}, "b": {"300 K": [0.033, 0.32, 3.7, 35], "600 K": [0.39, 0.49, 3.7, 33], "900 K": [1.6, 1.6, 3.7, 30]}, "c": {"300 K": [0.18, 1.5, 7.6, 37], "600 K": [0.56, 1.1, 6.3, 34], "900 K": [1.9, 2.0, 5.2, 31]}}, "undoped_seebeck_coefficient_microvolt_per_K": {"300 K": 32, "600 K": 6, "900 K": -3}, "undoped_seebeck_coefficient_with_scattering_by_density_of_states_microvolt_per_K": {"300 K": -1, "600 K": 12, "900 K": -14}, "undoped_seebeck_coefficient_by_axis_microvolt_per_K": {"a": {"300 K": -11, "600 K": -41, "900 K": -52}, "b": {"300 K": -308, "600 K": -93, "900 K": -22}, "c": {"300 K": 279, "600 K": 116, "900 K": 60}}, "undoped_conductivity_over_relaxation_time_1e18_per_ohm_m_s": {"300 K": 0.021, "600 K": 0.45, "900 K": 1.8}, "undoped_conductivity_over_relaxation_time_by_axis_1e18_per_ohm_m_s": {"a": {"300 K": 0.015, "600 K": 0.42, "900 K": 1.8}, "b": {"300 K": 0.019, "600 K": 0.4, "900 K": 1.6}, "c": {"300 K": 0.029, "600 K": 0.53, "900 K": 1.9}}, "undoped_carriers_of_each_sign_per_cm3": {"300 K": 1.2e+17, "600 K": 3.9e+18, "900 K": 1.9e+19}, "fermi_level_below_the_valence_band_top_eV": {"300 K": [-0.05, 0.02, 0.13, 0.33], "600 K": [-0.09, -0.04, 0.09, 0.31], "900 K": [-0.11, -0.09, 0.03, 0.28]}, "conductivity_mass_in_electron_masses": {"300 K": [0.32, 0.35, 0.52, 0.81], "600 K": [0.48, 0.49, 0.59, 0.86], "900 K": [0.65, 0.65, 0.7, 0.94]}, "seebeck_mass_in_electron_masses": {"300 K": [0.38, 0.42, 0.71, 1.7], "600 K": [0.65, 0.67, 0.91, 1.7], "900 K": [1.0, 1.0, 1.2, 1.8]}, "highest_power_factor_over_relaxation_time_1e10_W_per_m_K2_s": {"300 K": 8.9, "600 K": 31, "900 K": 56}, "doping_at_that_power_factor_per_cm3": {"300 K": 9e+20, "600 K": 1e+21, "900 K": 1e+21}, "seebeck_coefficient_at_that_power_factor_microvolt_per_K": {"300 K": 53, "600 K": 97, "900 K": 136}, "with_a_coefficient_of_at_least_100_microvolt_per_K": {"highest_power_factor_over_relaxation_time_1e10_W_per_m_K2_s": {"300 K": 4.3, "600 K": 30}, "doping_at_that_power_factor_per_cm3": {"300 K": 7e+19, "600 K": 9e+20}, "seebeck_coefficient_at_that_power_factor_microvolt_per_K": {"300 K": 100, "600 K": 101}}, "gap_of_these_bands_eV": 0.2}, "ground_state": {"method": "r²SCAN+rVV10", "program": "dft", "energy_above_hull_meV_per_atom": 0, "magnetic_order": "none"}, "notes_on_the_results": {"notes": ["The undoped crystal's own electrons and holes change the coefficient by 10 μV/K or more up to 10¹⁸ per cm³ at 300 K, up to 10¹⁹ at 600 K and up to 10²⁰ at 900 K, and the second set's often at heavier doping and lower temperature too. Those values hang on the gap, and on giving electrons and holes the same relaxation time. r²SCAN usually makes a gap too narrow. HSE06 gives these bands a gap of 0.34 eV.", "The bands have a gap of 0.20 eV, against a gap of 0.19 eV without spin–orbit coupling.", "Within 0.3 eV of their top, the valence bands have maxima at Γ (one valley), at Γ (one valley, 0.13 eV lower) and at Γ (one valley, 0.24 eV lower).", "The undoped values hang on the gap, and the coefficient above all on the assumption that electrons and holes have the same relaxation time. At 300 K the two sets disagree even in its sign, so the bands alone don't settle it.", "The highest power factor is sought among the dopings of 10¹⁷ to 10²¹ per cm³ that give the coefficient the carriers' own sign, and leave the Fermi level within 0.5 eV of the gap. At 600 and 900 K it is still rising at one of those limits. At 300 and 600 K its coefficient is under 100 μV/K in size, so the carriers' own conduction of heat would leave a poor thermoelectric.", "The remaining notes are on the crystal's structure and ground state.", "In r²SCAN+rVV10, a gap as narrow as this crystal's is often half the real one, or less."]}, "run_times": {"this_property": ["r²SCAN single point, 2 runs (10 atoms): 7 s (3×3×3 k-mesh) and 12 s (5×5×5 k-mesh) on 4 vCPUs.", "r²SCAN single point with band energies (10 atoms, 72 k-points, bands at 92 k-points): 10 s on 16 vCPUs (AMD EPYC).", "r²SCAN single point with band energies, 2 runs (10 atoms, 72 k-points, bands at 4 k-points): 8 to 9 s each on 4 vCPUs.", "r²SCAN+SOC single point with band energies, 4 runs (10 atoms, 72 k-points): from 10 s (bands at 10 k-points) to 25 s (bands at 69 k-points) on 16 vCPUs (AMD EPYC), summing to 70 s.", "BoltzTraP2, band interpolation and Boltzmann transport (10 atoms, 14 bands, 138 irreducible k-points): 10 s on 4 vCPUs (AMD EPYC).", "BoltzTraP2, band interpolation and search for valleys (10 atoms, 14 bands, 138 irreducible k-points): 7 s on 4 vCPUs (AMD EPYC).", "Together these used 25 vCPU-minutes."]}}